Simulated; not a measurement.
{"formula": "YAs3S6", "space_group": "P2_1/m", "property": "band gap", "method": {"name": "HSE06, without phonons or spin–orbit coupling, but for the values that name the coupling", "program": "dft", "known_error": "In our tests on 150 semiconductors to which it gave 1 to 4 eV, HSE06 missed the measured gap by 0.3 eV on average, and was up to about 1 eV too narrow in ionic ones."}, "notes": ["HSE06's band edges were sought on its k-mesh, at points where the ground state's bands lie at or near their edges, and where its own levels pointed to a narrower gap. So a place that symmetry doesn't fix is usually taken from those bands, and is only rough.", "Coordinates of k are in the reciprocal axes of the conventional cell."], "structure": {"cell": {"a": 11.205, "b": 3.626, "c": 11.377, "beta": 104.48}, "sites": [["Y", "2e", 0.1861, 0.25, 0.0307], ["As", "2e", 0.3332, 0.25, 0.4391], ["As", "2e", 0.6077, 0.25, 0.1491], ["As", "2e", 0.9508, 0.25, 0.7087], ["S", "2e", 0.1268, 0.25, 0.4452], ["S", "2e", 0.2525, 0.25, 0.7938], ["S", "2e", 0.6105, 0.25, 0.425], ["S", "2e", 0.619, 0.25, 0.9531], ["S", "2e", 0.7759, 0.25, 0.7728], ["S", "2e", 0.9683, 0.25, 0.1145]], "relaxed_in": "r²SCAN+rVV10", "starting_structure": "a guess, made by putting other elements into a known structure and scaling its cell"}, "values": {"band_gap_eV": 1.34, "gap_type": "direct", "valence_top_at": "near k = (0.24, 0, 0.26)", "conduction_bottom_at": "near k = (0.24, 0, 0.26)", "least_direct_gap_eV": 1.34, "band_gap_with_spin_orbit_eV": 1.34}, "ground_state": {"method": "r²SCAN+rVV10", "program": "dft", "energy_above_hull_meV_per_atom": 43, "band_gap_eV": 0.84, "magnetic_order": "none"}, "notes_on_the_results": {"notes": ["Spin–orbit coupling doesn't change the gap in r²SCAN on this structure, and so is taken not to change HSE06's."]}, "run_times": {"this_property": ["HSE06 single point with band energies (20 atoms, 32 k-points, bands at 2 k-points): 32 s on 32 vCPUs (AMD EPYC).", "r²SCAN single point (20 atoms, 24 k-points): 13 s on 4 vCPUs (AMD EPYC).", "r²SCAN single point (20 atoms, 90 k-points): 11 s on 16 vCPUs (AMD EPYC).", "r²SCAN single point with band energies, 3 runs (20 atoms, 56 k-points): from 7 s (bands at 11 k-points) to 19 s (bands at 110 k-points) on 16 vCPUs (AMD EPYC), summing to 37 s.", "r²SCAN+SOC single point with band energies (20 atoms, 32 k-points, with a search for the band edges over many further k-points): 33 s on 16 vCPUs (AMD EPYC).", "Together these used 40 vCPU-minutes.", "Of these, the runs added for a study of the band edges with spin–orbit coupling (methods run: r²SCAN, r²SCAN+SOC) used 22 vCPU-minutes.", "A calculation may also rest on runs that weren't added for it."]}}